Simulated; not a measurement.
{"material": "P6₃/mmc Ti₂AlC(0001) on I4₁/a SrZnF₄(101)", "family": "metals on semiconductors and insulators", "design": {"substrate": "SrZnF4", "film": "Ti2AlC", "fit": 1}, "method": "One abrupt interface between two stoichiometric slabs in vacuum, at 0 K, with the film strained to the substrate. Indices are on the axes of each space group's standard setting. Each crystal was relaxed beforehand in r²SCAN+rVV10 in VASP. The learned potential PET-MAD ranked its faces and endings, and with D3 chose the arrangement, and but for magnetic metals and some other magnets set the film's thinning and inner displacements and each slab's far face, which DFT holds as they are. r²SCAN+rVV10 in our DFT code (PAW, 480 eV, dipole correction) relaxed up to 6 Å on each side of the interface, and the same atoms of each slab alone, for up to three pairs of endings. The values are those of the pair with the highest work of separation less the cost of its two cuts, which is the potential's less what the bare slabs gain in DFT. Band edges are those of the unstrained bulk crystals in HSE06, plus any spin–orbit shift from r²SCAN in VASP, lined up by the atoms' potentials in each slab's middle, and followed to the interface along any field there.", "check_against_measurements": {"summary": "The barriers were compared with published measurements on 249 pairs, whatever face was measured and with a pair's two barriers related by its measured gap, and were 0.45 eV off for electrons and 0.53 for holes (root mean square), with the largest misses on wide gaps. Their differences between two substrates under one metal beat predicting none, though for electrons only narrowly without the gaps of over 5 eV, but those between two metals on one substrate didn't: they were 0.44 eV off against 0.38, though 70% of those measured at 0.2 eV or more had the right sign. The works were compared with those of 62 pairs, mostly from liquid drops on ceramics or glass and then raised by 28% (the median by which the solid metals' calculated surface energies exceed their liquids' measured surface tensions), and were 0.76 J/m² too high on average, most of all on nitrides, SiC and diamond, and their differences were worse than predicting none (1.04 against 0.54 J/m²). The dipole is unchecked. Where two metals' barriers were calculated to differ by 0.65 eV or more, the measured difference was typically a third of that, so a ranking of metals is the calculation's, and may not hold in real contacts. The 25 electron barriers that were calculated at 0.6 eV or less, with 1.5 eV or more for holes, were 0.5 eV too low on average. About a fifth of the library was added after this comparison: most of its magnets, ordered alloys and semimetals, every crystal of over 24 atoms, and those with Pr, Nd or a noble gas. Eleven electron barriers with those metals, seven of them Cr's, were then 0.77 eV off, or 0.43 without Cr on BN, which was 2.2 eV too low. Three more were stopped unfinished.", "properties": {"electron barrier": {"bar": "missed, with an error in a change of substrate of 0.63 eV, against a bar of 0.40 and 1.31 for predicting no change", "least_change_taken_as_resolved": "0.65 eV"}, "hole barrier": {"bar": "missed, with an error in a change of substrate of 0.80 eV, against a bar of 0.40 and 1.71 for predicting no change", "least_change_taken_as_resolved": "0.8 eV"}}, "failed": {"a barrier's change between two metals on one substrate": "an error of 0.44 eV, against a bar of 0.40 and 0.38 for predicting no change", "work of separation": "an error in a change of 1.04 J/m², against a bar of 0.45 and 0.54 for predicting no change"}}, "known_limit": "Against measurements of liquid metals on crystals with a gap, this method's works of separation did worse than predicting no change. They are those of ideal, clean faces, and can be many times the measured ones, above all on diamond, SiC and nitrides. Our DFT code often warns that a k-mesh, which is shifted off Γ, lacks the crystal's symmetry. For 107 bulk crystals with that warning, the HSE06 gaps were within 0.1 eV of VASP's. Its effect on the slabs is untested.", "warnings": ["Nothing tests how far the two crystals would react in time, or whether this interface could be grown. Other faces, endings or oxygen contents can give very different values."], "caution": "Some of these results are doubtful; see the notes after them.", "substrate": {"formula": "SrZnF4", "space_group": "I4_1/a", "lattice_lengths_A": [5.427, 5.427, 11.55], "face": "(101)", "cells_in_the_ending": 1, "outer_planes_before_relaxing": "F, Zn at 0.4 Å, F at 0.8 Å, F at 1.2 Å", "on_the_relaxed_bare_face": "each element's outermost atom lies at a depth of 0.0 Å for F, 0.8 Å for Zn and 1.4 Å for Sr", "hse06_gap_eV": 7.66, "r2scan_rvv10_gap_without_spin_orbit_coupling_eV": 5.89, "spin_orbit_coupling_included": true, "bare_ionisation_energy_eV": 9.94, "bare_electron_affinity_eV": 2.29}, "film": {"formula": "Ti2AlC", "space_group": "P6_3/mmc", "lattice_lengths_A": [3.052, 3.052, 13.682], "face": "(0001)", "cells_in_the_ending": 1, "outer_planes_before_relaxing": "Ti, C at 1.1 Å, Ti at 2.3 Å", "on_the_relaxed_bare_face": "each element's outermost atom lies at a depth of 0.0 Å for Ti, 1.0 Å for C and 4.4 Å for Al", "note": "The lattice lengths are the unstrained crystal's, and the bare levels the strained film's.", "bare_work_function_eV": 4.64}, "fit": "8 cells of Ti₂AlC(0001) on 2 of SrZnF₄(101), with [1-100] along [010], in 69.3 Å² and 160 atoms; the film is strained by +4.5% and +2.7% in the plane and −1.8% along its normal", "values": {"electron_barrier_eV": 0.89, "hole_barrier_eV": 6.77, "work_of_separation_J_per_m2": 2.61, "shortest_distance_across_A": 2.12, "interface_dipole_eV": 1.47}, "standard_errors": {}, "definitions": {"electron_barrier_eV": "The substrate's conduction edge less the Fermi level.", "hole_barrier_eV": "The Fermi level less the substrate's valence edge.", "work_of_separation_J_per_m2": "The energy to part the interface into two relaxed slabs, with the film still strained.", "shortest_distance_across_A": "The shortest distance between an atom of the substrate and one of the film.", "interface_dipole_eV": "How far joining raises the film's levels against the substrate's, from where a common vacuum level puts them."}, "search": ["the learned potential PET-MAD, with D3's dispersion, relaxed 32 placings of 2 pairs of endings, and has a work of separation of 3.00 J/m² for this one", "SrZnF₄ ends, before relaxing and in one cell of its face, in F, Zn at 0.4 Å, F at 0.8 Å, F at 1.2 Å", "Ti₂AlC ends, before relaxing and in one cell of its face, in Ti, C at 1.1 Å, Ti at 2.3 Å"], "other_endings": ["in the same DFT with Ti₂AlC ending in Al, Ti at 2.3 Å, which ranks 1.16 J/m² behind: electron barrier 1.60 eV, hole barrier 6.05 eV, dipole +0.49 eV and work of separation 1.45 J/m², with a bare work function of 4.38 eV for Ti₂AlC and Al–F nearest across (its joined cell's furthest atom, of F, moved 1.12 Å; less sure, for the start of a reaction or of mixing)"], "bonding": "shortest distance across 2.12 Å (Ti–F, the film's atom first); contacts within 1.17 times their covalent radii and 0.7 Å of both atoms' shortest: Ti–F 18.8 per nm² at 2.12–2.52 Å, Ti–Zn 5.8 per nm² at 2.58–2.74 Å", "structure": {"cell_A": [[5.427, 0.0, 0.0], [0.0, 12.762, 0.0], [0.0, 0.0, 44.8]], "symbols": "F Zn F F Sr F F Sr F F Zn F F Zn F F Sr F F Sr F F Zn F F Zn F F Sr F F Sr F F Zn F F Zn F F Sr F F Sr F F Zn F F Zn F F Sr F F Sr F F Zn F F Zn F F Sr F F Sr F F Zn F F Zn F F Sr F F Sr F F Zn F F Zn F F Sr F F Sr F F Zn F Al Ti C Ti Al Ti C Ti Al Ti C Ti Al Ti C Ti Al Ti C Ti Al Ti C Ti Al Ti C Ti Al Ti C Ti Al Ti C Ti Al Ti C Ti Al Ti C Ti Al Ti C Ti Al Ti C Ti Al Ti C Ti Al Ti C Ti Al Ti C Ti", "substrate_atoms": 96, "positions_from_the_learned_potential_A": [[4.4, 0.72, 6.54], [5.37, 2.12, 7.32], [1.28, 3.64, 7.3], [4.2, 3.66, 7.54], [0.18, 5.72, 7.92], [1.43, 1.21, 8.18], [4.24, 1.17, 9.19], [2.67, 3.14, 9.27], [3.73, 5.38, 9.71], [0.99, 4.76, 10.06], [0.09, 0.46, 10.48], [1.32, 1.88, 10.9], [4.05, 3.1, 11.32], [0.0, 4.38, 11.68], [4.52, 0.29, 12.12], [4.52, 5.87, 12.49], [2.71, 1.77, 12.91], [1.37, 3.86, 12.93], [4.06, 3.44, 14.12], [2.71, 5.53, 14.14], [0.91, 1.43, 14.56], [3.62, 0.63, 14.93], [0.0, 2.92, 15.37], [1.37, 4.21, 15.76], [4.06, 5.39, 16.2], [2.71, 0.31, 16.59], [4.52, 2.59, 17.03], [1.8, 1.79, 17.4], [2.71, 4.07, 17.82], [1.37, 6.17, 17.84], [4.06, 5.75, 19.03], [5.43, 1.46, 19.05], [0.91, 3.74, 19.47], [3.62, 2.94, 19.84], [0.01, 5.21, 20.23], [4.06, 0.25, 20.78], [1.42, 1.21, 21.03], [2.92, 2.27, 21.52], [4.88, 5.06, 22.13], [2.13, 3.95, 22.23], [0.16, 12.62, 22.63], [4.37, 2.08, 22.79], [1.65, 1.51, 23.66], [0.44, 3.59, 23.88], [2.2, 5.07, 25.0], [5.09, 5.11, 25.72], [2.76, 0.74, 25.15], [0.07, 2.18, 25.86], [1.69, 7.1, 6.54], [2.65, 8.51, 7.32], [3.99, 10.02, 7.3], [1.49, 10.04, 7.54], [2.89, 12.1, 7.92], [4.15, 7.59, 8.18], [1.52, 7.55, 9.19], [5.38, 9.52, 9.27], [1.02, 11.76, 9.71], [3.7, 11.14, 10.06], [2.8, 6.84, 10.48], [4.04, 8.26, 10.9], [1.34, 9.48, 11.32], [2.71, 10.76, 11.68], [1.8, 6.67, 12.12], [1.8, 12.25, 12.49], [0.0, 8.15, 12.91], [4.08, 10.24, 12.93], [1.35, 9.82, 14.12], [5.43, 11.91, 14.14], [3.62, 7.81, 14.56], [0.91, 7.01, 14.93], [2.71, 9.3, 15.37], [4.08, 10.59, 15.76], [1.35, 11.77, 16.2], [0.0, 6.69, 16.59], [1.8, 8.97, 17.03], [4.52, 8.17, 17.4], [0.0, 10.45, 17.82], [4.08, 12.55, 17.84], [1.35, 12.13, 19.03], [2.71, 7.84, 19.05], [3.62, 10.12, 19.47], [0.91, 9.32, 19.84], [2.81, 11.71, 20.09], [1.19, 6.71, 20.8], [3.86, 7.81, 21.28], [0.19, 8.6, 21.44], [1.98, 11.18, 21.78], [5.03, 10.2, 22.44], [2.8, 6.17, 22.77], [1.28, 8.14, 23.06], [4.07, 7.74, 24.03], [2.96, 9.88, 23.5], [3.51, 12.22, 23.8], [0.04, 11.73, 25.86], [0.26, 8.24, 25.12], [2.76, 10.18, 25.87], [0.0, 11.69, 38.26], [4.53, 0.53, 36.07], [3.62, 11.69, 34.94], [0.0, 11.69, 33.81], [4.53, 0.53, 31.6], [0.0, 11.69, 29.4], [3.62, 11.7, 28.27], [4.55, 0.53, 27.2], [0.0, 2.12, 38.26], [4.53, 3.72, 36.07], [3.62, 2.12, 34.94], [0.0, 2.12, 33.81], [4.53, 3.72, 31.6], [5.42, 2.12, 29.41], [3.62, 2.11, 28.27], [4.54, 3.69, 27.2], [2.72, 0.53, 38.26], [1.81, 2.12, 36.07], [0.91, 0.53, 34.94], [2.72, 0.53, 33.81], [1.82, 2.12, 31.6], [2.73, 0.52, 29.4], [0.91, 0.51, 28.3], [1.77, 2.07, 27.25], [0.0, 5.31, 38.26], [4.53, 6.91, 36.07], [3.62, 5.31, 34.94], [0.0, 5.31, 33.81], [4.53, 6.91, 31.6], [5.41, 5.31, 29.36], [3.58, 5.29, 28.2], [4.55, 6.86, 27.19], [2.72, 3.72, 38.26], [1.81, 5.31, 36.07], [0.91, 3.72, 34.94], [2.72, 3.72, 33.81], [1.82, 5.31, 31.6], [2.71, 3.72, 29.36], [0.9, 3.74, 28.23], [1.78, 5.34, 27.07], [0.0, 8.5, 38.26], [4.53, 10.1, 36.07], [3.62, 8.5, 34.94], [0.0, 8.5, 33.81], [4.53, 10.1, 31.6], [0.01, 8.49, 29.36], [3.65, 8.5, 28.22], [4.53, 10.15, 27.17], [2.72, 6.91, 38.26], [1.81, 8.5, 36.07], [0.91, 6.91, 34.94], [2.72, 6.91, 33.81], [1.82, 8.5, 31.6], [2.72, 6.9, 29.34], [0.91, 6.9, 28.22], [1.82, 8.55, 27.19], [2.72, 10.1, 38.26], [1.81, 11.69, 36.07], [0.91, 10.1, 34.94], [2.72, 10.1, 33.81], [1.82, 11.69, 31.6], [2.73, 10.09, 29.39], [0.9, 10.1, 28.27], [1.78, 11.68, 27.2]], "relaxed_positions_A": [[4.4, 0.72, 6.54], [5.37, 2.12, 7.32], [1.28, 3.64, 7.3], [4.2, 3.66, 7.54], [0.18, 5.72, 7.92], [1.43, 1.21, 8.18], [4.24, 1.17, 9.19], [2.67, 3.14, 9.27], [3.73, 5.38, 9.71], [0.99, 4.76, 10.06], [0.09, 0.46, 10.48], [1.32, 1.88, 10.9], [4.05, 3.1, 11.32], [0.0, 4.38, 11.68], [4.52, 0.29, 12.12], [4.52, 5.87, 12.49], [2.71, 1.77, 12.91], [1.37, 3.86, 12.93], [4.06, 3.44, 14.12], [2.71, 5.53, 14.14], [0.91, 1.43, 14.56], [3.62, 0.63, 14.93], [0.0, 2.92, 15.37], [1.37, 4.21, 15.76], [4.06, 5.39, 16.2], [2.71, 0.31, 16.59], [4.52, 2.59, 17.03], [1.8, 1.79, 17.4], [2.71, 4.07, 17.82], [1.37, 6.17, 17.84], [4.06, 5.75, 19.03], [5.43, 1.46, 19.05], [0.91, 3.74, 19.47], [3.62, 2.94, 19.84], [0.01, 5.24, 20.28], [4.14, 0.15, 20.7], [1.5, 1.19, 20.95], [2.86, 2.38, 21.57], [4.84, 5.02, 22.13], [2.1, 4.05, 22.23], [0.17, 12.69, 22.63], [4.44, 2.13, 22.65], [1.71, 1.61, 23.54], [0.42, 3.65, 23.91], [2.13, 5.1, 24.99], [5.04, 5.18, 25.75], [2.8, 0.94, 25.13], [0.1, 2.24, 25.9], [1.69, 7.1, 6.54], [2.65, 8.51, 7.32], [3.99, 10.02, 7.3], [1.49, 10.04, 7.54], [2.89, 12.1, 7.92], [4.15, 7.59, 8.18], [1.52, 7.55, 9.19], [5.38, 9.52, 9.27], [1.02, 11.76, 9.71], [3.7, 11.14, 10.06], [2.8, 6.84, 10.48], [4.04, 8.26, 10.9], [1.34, 9.48, 11.32], [2.71, 10.76, 11.68], [1.8, 6.67, 12.12], [1.8, 12.25, 12.49], [0.0, 8.15, 12.91], [4.08, 10.24, 12.93], [1.35, 9.82, 14.12], [5.43, 11.91, 14.14], [3.62, 7.81, 14.56], [0.91, 7.01, 14.93], [2.71, 9.3, 15.37], [4.08, 10.59, 15.76], [1.35, 11.77, 16.2], [0.0, 6.69, 16.59], [1.8, 8.97, 17.03], [4.52, 8.17, 17.4], [0.0, 10.45, 17.82], [4.08, 12.55, 17.84], [1.35, 12.13, 19.03], [2.71, 7.84, 19.05], [3.62, 10.12, 19.47], [0.91, 9.32, 19.84], [2.76, 11.65, 20.21], [1.38, 6.52, 20.74], [4.1, 7.54, 21.0], [0.14, 8.68, 21.5], [1.99, 11.22, 21.91], [4.9, 10.37, 22.22], [2.87, 6.28, 22.83], [1.69, 8.39, 22.6], [4.57, 7.94, 23.48], [3.1, 9.97, 23.67], [3.56, 12.34, 23.85], [-0.01, 11.81, 25.92], [0.31, 8.23, 25.14], [2.7, 10.38, 25.95], [-0.03, 11.76, 38.31], [4.5, 0.6, 36.12], [3.59, 11.76, 34.98], [-0.03, 11.76, 33.86], [4.5, 0.6, 31.65], [-0.03, 11.76, 29.46], [3.6, 11.76, 28.31], [4.51, 0.6, 27.23], [-0.03, 2.19, 38.31], [4.5, 3.79, 36.12], [3.59, 2.19, 34.98], [-0.03, 2.19, 33.86], [4.5, 3.79, 31.65], [5.4, 2.2, 29.45], [3.6, 2.18, 28.33], [4.49, 3.75, 27.22], [2.69, 0.6, 38.31], [1.78, 2.19, 36.12], [0.88, 0.6, 34.98], [2.69, 0.6, 33.86], [1.79, 2.19, 31.65], [2.7, 0.59, 29.44], [0.88, 0.6, 28.33], [1.78, 2.15, 27.26], [-0.03, 5.38, 38.31], [4.5, 6.98, 36.12], [3.59, 5.38, 34.98], [-0.03, 5.38, 33.86], [4.5, 6.98, 31.65], [5.4, 5.39, 29.38], [3.56, 5.38, 28.22], [4.48, 6.94, 27.19], [2.69, 3.79, 38.31], [1.78, 5.38, 36.12], [0.88, 3.79, 34.98], [2.69, 3.79, 33.86], [1.79, 5.38, 31.65], [2.68, 3.81, 29.38], [0.87, 3.81, 28.23], [1.77, 5.42, 27.05], [-0.03, 8.57, 38.31], [4.5, 10.17, 36.12], [3.59, 8.57, 34.98], [-0.03, 8.57, 33.86], [4.5, 10.17, 31.65], [-0.03, 8.56, 29.39], [3.6, 8.58, 28.26], [4.5, 10.21, 27.21], [2.69, 6.98, 38.31], [1.78, 8.57, 36.12], [0.88, 6.98, 34.98], [2.69, 6.98, 33.86], [1.79, 8.57, 31.65], [2.67, 6.97, 29.36], [0.86, 6.96, 28.22], [1.82, 8.62, 27.2], [2.69, 10.17, 38.31], [1.78, 11.76, 36.12], [0.88, 10.17, 34.98], [2.69, 10.17, 33.86], [1.79, 11.76, 31.65], [2.7, 10.17, 29.44], [0.89, 10.18, 28.3], [1.75, 11.77, 27.25]], "largest_force_eV_per_A": 0.03}, "notes_on_the_results": {"warnings": ["The joined cell has rearranged, moving an atom of F in SrZnF₄ by 2.1 Å, and another search could end elsewhere.", "The crystals have begun to react or mix, and the values include that. These atoms have lost at least half of their shortest bonds to their own crystal, and are bonded to the other: 3 F of SrZnF₄ (from Zn to Ti), 2 F of SrZnF₄ (from Sr to Ti) and 1 Zn of SrZnF₄ (from F to Ti)."]}, "run_times": ["structure search with the learned potential PET-MAD and D3 (160 atoms): 397 s on 16 vCPUs (AMD EPYC).", "r²SCAN+rVV10 potentials and edges of a bulk crystal in our DFT code (12 atoms): 11 s on 16 vCPUs (Intel Xeon).", "HSE06 band edges of a bulk crystal in our DFT code (12 atoms): 19 s on 16 vCPUs (AMD EPYC).", "r²SCAN+rVV10 relaxation of a slab in our DFT code, 5 runs (64 to 160 atoms): 44 to 1,771 s each on 16 vCPUs (Intel Xeon).", "r²SCAN+rVV10 single point of a slab in our DFT code, 2 runs (160 atoms): 272 to 307 s each on 60 vCPUs (Intel Xeon).", "r²SCAN+rVV10 single point of a slab in our DFT code, 3 runs (64 to 96 atoms): 33 to 260 s each on 16 vCPUs (Intel Xeon)."]}